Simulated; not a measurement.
{"formula": "Cs5BaBr6", "space_group": "C2/m", "property": "plasma frequency and Fermi velocity", "method": {"name": "r²SCAN+rVV10", "program": "The DFT code and BoltzTraP2 26.3.1", "known_error": "In our tests on 28 metals, its plasma frequencies missed the measured ones by 13% in the median and were mostly too high, most of all in the magnets Fe and FeSn, at 1.7 and 2.6 times the measured."}, "notes": ["BoltzTraP2 interpolated the bands from 904 irreducible k-points. The sums over the Fermi surface are at 300 K, without spin–orbit coupling. The plasma frequency is Drude's, unscreened. All electrons are taken to have one mean free path λ, which isn't calculated. Correlations that make electrons heavier are left out."], "values": {"plasma_frequency_eV": 1.68, "rms_fermi_velocity_1e5_m_per_s": 3.67, "resistivity_times_mean_free_path_1e-16_ohm_m2": 67.8, "lowest_plasma_frequency_eV": 1.32, "highest_plasma_frequency_eV": 2.05, "resistivity_times_mean_free_path_along_best_axis_1e-16_ohm_m2": 47.6, "resistivity_times_mean_free_path_along_worst_axis_1e-16_ohm_m2": 103}, "structure": {"cell": {"a": 8.768, "b": 15.069, "c": 8.713, "beta": 109.37}, "sites": [["Cs", "2a", 0, 0, 0], ["Cs", "4g", 0, 0.3235, 0], ["Cs", "4h", 0, 0.1636, 0.5], ["Ba", "2d", 0, 0.5, 0.5], ["Br", "4i", 0.2783, 0, 0.74], ["Br", "8j", 0.2288, 0.3468, 0.7296]], "relaxed_in": "r²SCAN+rVV10", "starting_structure": "a guess, made by putting other elements into another crystal's structure, and relaxing or resizing it with learned potentials"}, "ground_state": {"method": "r²SCAN+rVV10", "program": "dft", "energy_above_hull_meV_per_atom": 80, "magnetic_order": "none"}, "notes_on_the_results": {"notes": ["The plasma frequency is 2.05 eV at 2° from [101], 1.58 at 2° from [10−1] and 1.32 along b, with a root mean square of 1.68. On their own k-mesh, these sums have 0.36 states per eV and atom at the Fermi level.", "The resistivity times λ is 47.6 × 10⁻¹⁶ Ω m² along [101], 73.7 along [10−1] and 103 along b, with a harmonic mean of 67.8.", "The remaining notes are on the crystal's structure and ground state.", "The ground state's Fermi level lies about 0.6 eV above a gap of about 4.8 eV, with 1 electron between them for every 12 atoms."]}, "run_times": {"this_property": ["r²SCAN+rVV10 single point with band energies, 7 runs (12 atoms, 100 k-points): from 16 s (bands at 320 k-points) to 72 s (bands at 904 k-points) on 16 vCPUs, summing to 4.0 min.", "BoltzTraP2, band interpolation and Boltzmann transport, 4 runs (12 atoms, 4 bands): from 2 s (129 irreducible k-points) to 6 s (904 irreducible k-points) on 4 vCPUs (Intel Xeon), summing to 14 s.", "Together these used 65 vCPU-minutes."]}}